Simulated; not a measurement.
{"series": "Adsorption of compounds of Al on α-cristobalite SiO₂(101) with 4.9 OCH₃ per nm², beyond DFT", "what_changes": "the ligands", "about": "These values are gathered from the members' own records, and the series may have further members that aren't given here. A pair of members is compared in the methods that have both. The methods disagree on it if two put it in opposite orders, each by more than any stated margin, and it's otherwise too close to tell if one is within that margin. Signs are counted likewise. A percentage is null where the mean size is within the margin. Agreement between methods doesn't show that they're right.", "quantities": [{"quantity": "adsorption energy, in eV", "methods_and_checks": ["Plane-wave PAW DFT, with one adsorbate in a periodic slab's cell. A learned potential proposed the poses, r²SCAN+rVV10 relaxed the best, and the other functionals took its lowest structure, which they relaxed again on metals and left as it was elsewhere, so another form may be lower in them. Each value is for the lowest structure found in which the adsorbate stays whole, counted from the clean slab and the free adsorbate, and is negative for binding. A member that reacted in every start, or in effect in its lowest structure, is missing. Reactions weren't searched for and no barrier was calculated, so a member with no remark on a lower product may be only metastable too. Members can also differ in their cell, as each one's coverage shows, and unlike surfaces in their slab's thickness and in how fully they're ended. The methods beyond DFT are single points on r²SCAN+rVV10's structures. The RPA takes the whole slab and PBEsol's orbitals, and rSE adds renormalised single excitations. A CCSD(T)-corrected value is RPA+rSE's on the slab, or failing that r²SCAN+rVV10's, plus CCSD(T)'s difference from it on a capped cluster."], "members": [{"member": "AlCl3", "note": "0.6 per nm²; Al bonded to the surface's O at 1.88 Å; counted from the monomer, though its vapour can be largely dimers; the search also met a lower product of a reaction, at -1.74 eV in r²SCAN+rVV10; in r²SCAN+rVV10 its class is unchecked against measurements; in CCSD(T) its class is unchecked against measurements", "CCSD(T)-corrected": -1.63, "RPA+rSE": -1.63, "RPA": -1.45, "r²SCAN+rVV10": -1.64, "rev-vdW-DF2": -1.38, "RPBE-D3": -1.3, "HSE06-D3": -1.63, "ωB97M-V": -1.7}, {"member": "AlMe2Cl", "note": "0.6 per nm²; Al bonded to the surface's O at 1.97 Å; counted from the monomer, though its vapour can be largely dimers; the search also met a lower product of a reaction, at -3.35 eV in r²SCAN+rVV10; in r²SCAN+rVV10 its class is unchecked against measurements; its own record has a doubt; in CCSD(T) its class is unchecked against measurements", "CCSD(T)-corrected": -1.24, "RPA+rSE": -1.24, "RPA": -1.04, "r²SCAN+rVV10": -1.24, "rev-vdW-DF2": -1.0, "RPBE-D3": -0.94, "HSE06-D3": -1.2, "ωB97M-V": -1.27}, {"member": "AlMe3", "note": "0.6 per nm²; Al bonded to the surface's O at 2.01 Å; counted from the monomer, though its vapour can be largely dimers; the search also met a lower product of a reaction, at -3.28 eV in r²SCAN+rVV10; in r²SCAN+rVV10 its class is unchecked against measurements; in CCSD(T) its class is unchecked against measurements", "CCSD(T)-corrected": -1.02, "RPA+rSE": -1.03, "RPA": -0.82, "r²SCAN+rVV10": -1.06, "rev-vdW-DF2": -0.83, "RPBE-D3": -0.78, "HSE06-D3": -0.99, "ωB97M-V": -1.09}], "agreement": {"margin": 0.05, "all methods": {"on_each_member's_sign": {"agree": 3, "disagree": 0}, "on_each_pair's_order": {"agree": 3, "disagree": 0}}, "RPA+rSE against CCSD(T)-corrected": {"on_each_member's_sign": {"agree": 3, "disagree": 0}, "on_each_pair's_order": {"agree": 3, "disagree": 0}, "mean_difference": -0.00333, "mean_absolute_difference_as_percent_of_the_mean_size": 0.3, "mean_absolute_difference_in_changes_between_members_as_percent_of_their_mean_size": 1.6}, "RPA against CCSD(T)-corrected": {"on_each_member's_sign": {"agree": 3, "disagree": 0}, "on_each_pair's_order": {"agree": 3, "disagree": 0}, "mean_difference": 0.193, "mean_absolute_difference_as_percent_of_the_mean_size": 14.9, "mean_absolute_difference_in_changes_between_members_as_percent_of_their_mean_size": 3.3}, "r²SCAN+rVV10 against CCSD(T)-corrected": {"on_each_member's_sign": {"agree": 3, "disagree": 0}, "on_each_pair's_order": {"agree": 3, "disagree": 0}, "mean_difference": -0.0167, "mean_absolute_difference_as_percent_of_the_mean_size": 1.3, "mean_absolute_difference_in_changes_between_members_as_percent_of_their_mean_size": 6.6}, "rev-vdW-DF2 against CCSD(T)-corrected": {"on_each_member's_sign": {"agree": 3, "disagree": 0}, "on_each_pair's_order": {"agree": 3, "disagree": 0}, "mean_difference": 0.227, "mean_absolute_difference_as_percent_of_the_mean_size": 17.5, "mean_absolute_difference_in_changes_between_members_as_percent_of_their_mean_size": 9.8}, "RPBE-D3 against CCSD(T)-corrected": {"on_each_member's_sign": {"agree": 3, "disagree": 0}, "on_each_pair's_order": {"agree": 3, "disagree": 0}, "mean_difference": 0.29, "mean_absolute_difference_as_percent_of_the_mean_size": 22.4, "mean_absolute_difference_in_changes_between_members_as_percent_of_their_mean_size": 14.8}, "HSE06-D3 against CCSD(T)-corrected": {"on_each_member's_sign": {"agree": 3, "disagree": 0}, "on_each_pair's_order": {"agree": 3, "disagree": 0}, "mean_difference": 0.0233, "mean_absolute_difference_as_percent_of_the_mean_size": 1.8, "mean_absolute_difference_in_changes_between_members_as_percent_of_their_mean_size": 6.6}, "ωB97M-V against CCSD(T)-corrected": {"on_each_member's_sign": {"agree": 3, "disagree": 0}, "on_each_pair's_order": {"agree": 3, "disagree": 0}, "mean_difference": -0.0567, "mean_absolute_difference_as_percent_of_the_mean_size": 4.4, "mean_absolute_difference_in_changes_between_members_as_percent_of_their_mean_size": 6.6}}}]}